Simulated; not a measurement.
{"formula": "TaNiS5", "space_group": "Cmcm", "property": "orbital make-up of the electronic states", "method": {"name": "r²SCAN+rVV10, with Löwdin's projections of the states", "program": "our DFT code", "known_error": "In our tests on 61 crystals, our DFT code and VASP agreed within 0.05 eV on a centre and 1 point on a share nine times in ten, but another choice of orbitals often changes a share by 10 to 60% of itself, and typically moves a centre by 0.1 eV, or by 0.3 for an early metal's d and 0.7 for a metal's p."}, "notes": ["Our DFT code projects the states on free atoms' orbitals, made orthogonal by Löwdin's method, and our own script averages over energy, so counts and shares are approximate.", "A shell's centre is the mean energy of the middle 80% of its filled states, over all its element's atoms, and its marks are the means around their 10% and 90% points. Its count includes its share of the bonds, so a formally empty shell has one too.", "Energies are from the Fermi level, and states are counted down to −12 eV, or −17 for Ta 5d and S 3p. A shell may have gaps between its marks, so its centre is a mean and needn't be a level. Weight in a distant band can pull a mark far out, and the centre too.", "Densities of states are of both spins, and are converged to about 5%, except beside narrow peaks and in dips. Those at the Fermi level are averaged over about 0.1 eV, so beside a steep edge they take in its tail.", "The rest of the states lies in shells that aren't named, such as most elements' outer s, or in no orbital, as between the atoms. Most metals' empty p shells aren't projected on, so their neighbours' counts and shares take in part of that weight.", "These states are calculated without spin–orbit coupling, which would split Ta 5d."], "structure": {"cell": {"a": 3.301, "b": 12.06, "c": 13.012}, "sites": [["Ni", "4a", 0, 0, 0], ["Ta", "4c", 0, 0.4976, 0.25], ["S", "4c", 0, 0.8445, 0.25], ["S", "8f", 0, 0.1032, 0.1437], ["S", "8f", 0, 0.3995, 0.0739]], "relaxed_in": "r²SCAN+rVV10", "starting_structure": "a guess, made by putting other elements into another crystal's structure, and relaxing or resizing it with learned potentials"}, "values": {"filled_shells": {"Ni 3d": {"electrons_per_atom": 8.5, "centre_eV": -2.64, "lower_mark_eV": -4.6, "upper_mark_eV": -1.3}, "Ta 5d": {"electrons_per_atom": 3.7, "centre_eV": null, "lower_mark_eV": null, "upper_mark_eV": -1.3}, "S 3p": {"electrons_per_atom": 4.4, "centre_eV": -3.13, "lower_mark_eV": -5.7, "upper_mark_eV": -0.8}}, "states_at_the_fermi_level_per_eV_per_atom": 0.21, "mean_states_per_eV_per_atom_in_ranges_from_the_fermi_level": {"−1.5 to 0 eV": 0.68, "−0.3 to 0 eV": 0.32, "0 to 0.3 eV": 0.18, "0 to 1.5 eV": 0.26}, "shares_at_the_fermi_level_percent": {"S 3p": 83, "Ni 3d": 10, "Ta 5d": 3, "the rest": 4}, "states_at_the_fermi_level_per_eV_per_atom_of_its_element": {"Ni 3d": 0.14, "Ta 5d": 0.046, "S 3p": 0.25}}, "ground_state": {"method": "r²SCAN+rVV10", "program": "our DFT code", "energy_above_hull_meV_per_atom": 83, "magnetic_order": "none"}, "notes_on_the_results": {"notes": ["Part of Ta 5d lies far down, among the s bands, which pull its lower mark down to −11.5 eV, and can pull its centre too, which comes out at −4.10 eV, so neither is given as a value.", "Within 1.5 eV of the Fermi level the density of states, per eV and atom and averaged over about 0.1 eV, is highest (1.24) at the lower end of that range. Within 1.5 eV of the Fermi level it is lowest (0.17) at +0.25 eV."]}, "run_times": {"this_property": ["Our DFT code, r²SCAN+rVV10 single point with density of states (14 atoms, 363 k-points, 2,205-point k-mesh for the density of states): 53 s on 16 vCPUs (AMD EPYC)."]}}